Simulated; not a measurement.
{"material": "Fm-3m Rh₂P(110) on F-43m AgI(110)", "family": "metals on semiconductors and insulators", "design": {"substrate": "AgI", "film": "Rh2P", "fit": 1}, "method": "One abrupt interface between two stoichiometric slabs in vacuum, at 0 K, with the film strained to the substrate. Indices are on the axes of each space group's standard setting. Each crystal was relaxed beforehand in r²SCAN+rVV10 in VASP. The learned potential PET-MAD ranked its faces and endings, and with D3 chose the arrangement, and but for magnetic metals and some other magnets set the film's thinning and inner displacements and each slab's far face, which DFT holds as they are. r²SCAN+rVV10 in our DFT code (PAW, 480 eV, dipole correction) relaxed up to 6 Å on each side of the interface, and the same atoms of each slab alone, for up to three pairs of endings. The values are those of the pair with the highest work of separation less the cost of its two cuts, which is the potential's less what the bare slabs gain in DFT. Band edges are those of the unstrained bulk crystals in HSE06, plus any spin–orbit shift from r²SCAN in VASP, lined up by the atoms' potentials in each slab's middle, and followed to the interface along any field there.", "check_against_measurements": {"summary": "The barriers were compared with published measurements on 249 pairs, whatever face was measured and with a pair's two barriers related by its measured gap, and were 0.45 eV off for electrons and 0.53 for holes (root mean square), with the largest misses on wide gaps. Their differences between two substrates under one metal beat predicting none, though for electrons only narrowly without the gaps of over 5 eV, but those between two metals on one substrate didn't: they were 0.44 eV off against 0.38, though 70% of those measured at 0.2 eV or more had the right sign. The works were compared with those of 62 pairs, mostly from liquid drops on ceramics or glass and then raised by 28% (the median by which the solid metals' calculated surface energies exceed their liquids' measured surface tensions), and were 0.76 J/m² too high on average, most of all on nitrides, SiC and diamond, and their differences were worse than predicting none (1.04 against 0.54 J/m²). The dipole is unchecked. Where two metals' barriers were calculated to differ by 0.65 eV or more, the measured difference was typically a third of that, so a ranking of metals is the calculation's, and may not hold in real contacts. The 25 electron barriers that were calculated at 0.6 eV or less, with 1.5 eV or more for holes, were 0.5 eV too low on average. About a fifth of the library was added after this comparison: most of its magnets, ordered alloys and semimetals, every crystal of over 24 atoms, and those with Pr, Nd or a noble gas. Eleven electron barriers with those metals, seven of them Cr's, were then 0.77 eV off, or 0.43 without Cr on BN, which was 2.2 eV too low. Three more were stopped unfinished.", "properties": {"electron barrier": {"bar": "missed, with an error in a change of substrate of 0.63 eV, against a bar of 0.40 and 1.31 for predicting no change", "least_change_taken_as_resolved": "0.65 eV"}, "hole barrier": {"bar": "missed, with an error in a change of substrate of 0.80 eV, against a bar of 0.40 and 1.71 for predicting no change", "least_change_taken_as_resolved": "0.8 eV"}}, "failed": {"a barrier's change between two metals on one substrate": "an error of 0.44 eV, against a bar of 0.40 and 0.38 for predicting no change", "work of separation": "an error in a change of 1.04 J/m², against a bar of 0.45 and 0.54 for predicting no change"}}, "known_limit": "Against measurements of liquid metals on crystals with a gap, this method's works of separation did worse than predicting no change. They are those of ideal, clean faces, and can be many times the measured ones, above all on diamond, SiC and nitrides. Our DFT code often warns that a k-mesh, which is shifted off Γ, lacks the crystal's symmetry. For 107 bulk crystals with that warning, the HSE06 gaps were within 0.1 eV of VASP's. Its effect on the slabs is untested.", "warnings": ["Nothing tests how far the two crystals would react in time, or whether this interface could be grown. Other faces, endings or oxygen contents can give very different values."], "caution": "Some of these results are doubtful; see the notes after them.", "substrate": {"formula": "AgI", "space_group": "F-43m", "lattice_lengths_A": [6.512, 6.512, 6.512], "face": "(110)", "cells_in_the_ending": 1, "outer_planes_before_relaxing": "AgI, AgI at 2.3 Å", "on_the_relaxed_bare_face": "each element's outermost atom lies at a depth of 0.0 Å for I and 1.3 Å for Ag", "hse06_gap_eV": 2.28, "r2scan_rvv10_gap_without_spin_orbit_coupling_eV": 1.75, "spin_orbit_coupling_included": true, "bare_ionisation_energy_eV": 6.19, "bare_electron_affinity_eV": 3.91}, "film": {"formula": "Rh2P", "space_group": "Fm-3m", "lattice_lengths_A": [5.498, 5.498, 5.498], "face": "(110)", "cells_in_the_ending": 1, "outer_planes_before_relaxing": "Rh₂P, Rh₂P at 1.9 Å", "on_the_relaxed_bare_face": "each element's outermost atom lies at a depth of 0.0 Å for P and 0.0 Å for Rh", "note": "The lattice lengths are the unstrained crystal's, and the bare levels the strained film's.", "bare_work_function_eV": 4.93}, "fit": "3 cells of Rh₂P(110) on 2 of AgI(110), with [1-1-2] along [001], in 60.0 Å² and 86 atoms; the film is strained by −3.3% and −3.3% in the plane and +3.3% along its normal", "values": {"electron_barrier_eV": 1.06, "hole_barrier_eV": 1.21, "work_of_separation_J_per_m2": 0.99, "shortest_distance_across_A": 2.72, "interface_dipole_eV": -0.04}, "standard_errors": {}, "definitions": {"electron_barrier_eV": "The substrate's conduction edge less the Fermi level.", "hole_barrier_eV": "The Fermi level less the substrate's valence edge.", "work_of_separation_J_per_m2": "The energy to part the interface into two relaxed slabs, with the film still strained.", "shortest_distance_across_A": "The shortest distance between an atom of the substrate and one of the film.", "interface_dipole_eV": "How far joining raises the film's levels against the substrate's, from where a common vacuum level puts them."}, "search": ["the learned potential PET-MAD, with D3's dispersion, relaxed 32 placings, and has a work of separation of 1.11 J/m² for this one", "AgI ends, before relaxing and in one cell of its face, in AgI, AgI at 2.3 Å", "Rh₂P ends, before relaxing and in one cell of its face, in Rh₂P, Rh₂P at 1.9 Å"], "other_endings": [], "bonding": "shortest distance across 2.72 Å (Rh–I, the film's atom first); contacts within 1.17 times their covalent radii and 0.7 Å of both atoms' shortest: Rh–I 5.0 per nm² at 2.72–2.86 Å, Rh–Ag 13.3 per nm² at 2.78–2.88 Å", "structure": {"cell_A": [[0.0, 6.512, 0.0], [-9.21, 0.0, 0.0], [0.0, 0.0, 43.2]], "symbols": "Ag I Ag I Ag I Ag I Ag I Ag I Ag I Ag I Ag I Ag I Ag I Ag I Ag I Ag I Ag I Ag I Rh Rh P Rh Rh P Rh Rh P Rh Rh P Rh Rh P Rh Rh P Rh Rh P Rh Rh P Rh Rh P Rh Rh P Rh Rh P Rh Rh P Rh Rh P Rh Rh P Rh Rh P Rh Rh P Rh Rh P Rh Rh P", "substrate_atoms": 32, "positions_from_the_learned_potential_A": [[-2.74, 2.56, 8.82], [-5.0, 1.72, 7.49], [-4.33, 0.2, 9.72], [-2.12, 5.03, 10.0], [-2.3, 3.26, 12.2], [-4.6, 1.63, 12.2], [-4.6, 0.0, 14.5], [-2.3, 4.88, 14.5], [-2.3, 3.26, 16.8], [-4.6, 1.63, 16.8], [-4.6, 0.0, 19.1], [-2.3, 4.88, 19.1], [-2.42, 2.91, 21.15], [-4.71, 1.44, 21.56], [-2.44, 2.16, 24.07], [-2.65, 5.02, 23.03], [-7.34, 2.56, 8.82], [-0.4, 1.72, 7.49], [-8.94, 0.2, 9.72], [-6.73, 5.03, 10.0], [-6.91, 3.26, 12.2], [0.0, 1.63, 12.2], [0.0, 0.0, 14.5], [-6.91, 4.88, 14.5], [-6.91, 3.26, 16.8], [0.0, 1.63, 16.8], [0.0, 0.0, 19.1], [-6.91, 4.88, 19.1], [-6.92, 3.08, 21.24], [-0.02, 1.52, 21.51], [-8.78, 0.22, 24.08], [-6.6, 5.06, 23.37], [-4.75, 5.57, 35.71], [-3.25, 1.18, 35.71], [-4.0, 3.37, 35.69], [-4.77, 2.29, 33.73], [-3.24, 4.45, 33.73], [-4.01, 0.12, 33.75], [-1.7, 3.38, 31.75], [-6.32, 3.36, 31.75], [-4.01, 3.37, 31.75], [-4.77, 2.3, 29.75], [-3.25, 4.45, 29.76], [-4.01, 0.12, 29.77], [-1.72, 3.39, 27.81], [-3.25, 1.2, 27.81], [-4.02, 3.37, 27.72], [-4.74, 2.29, 25.78], [-3.2, 4.44, 25.68], [-4.02, 0.13, 25.88], [-7.82, 1.23, 35.71], [-6.32, 3.35, 35.71], [-7.07, 5.55, 35.69], [-7.84, 4.46, 33.73], [-6.31, 0.11, 33.73], [-7.08, 2.29, 33.75], [-4.77, 5.55, 31.75], [-0.18, 5.53, 31.75], [-7.08, 5.54, 31.75], [-7.83, 4.46, 29.76], [-6.31, 0.1, 29.75], [-7.07, 2.29, 29.76], [-4.76, 5.54, 27.75], [-6.33, 3.38, 27.75], [-7.06, 5.55, 27.7], [-7.85, 4.49, 25.69], [-6.33, 0.12, 25.69], [-7.08, 2.29, 25.82], [-1.68, 3.4, 35.71], [-0.18, 5.52, 35.71], [-0.93, 1.2, 35.69], [-1.7, 0.12, 33.73], [-0.17, 2.28, 33.73], [-0.94, 4.46, 33.75], [-7.84, 1.21, 31.75], [-3.25, 1.19, 31.75], [-0.94, 1.2, 31.75], [-1.69, 0.12, 29.76], [-0.17, 2.27, 29.75], [-0.93, 4.46, 29.78], [-7.82, 1.2, 27.77], [-0.15, 5.53, 27.8], [-0.93, 1.2, 27.75], [-1.71, 0.14, 25.8], [-0.19, 2.3, 25.81], [-0.92, 4.47, 25.92]], "relaxed_positions_A": [[-2.74, 2.56, 8.82], [-5.0, 1.72, 7.49], [-4.33, 0.2, 9.72], [-2.12, 5.03, 10.0], [-2.3, 3.26, 12.2], [-4.6, 1.63, 12.2], [-4.6, 0.0, 14.5], [-2.3, 4.88, 14.5], [-2.3, 3.26, 16.8], [-4.6, 1.63, 16.8], [-4.6, 0.0, 19.1], [-2.3, 4.88, 19.1], [-2.44, 2.9, 21.15], [-4.76, 1.46, 21.51], [-2.45, 2.19, 24.06], [-2.69, 5.02, 23.01], [-7.34, 2.56, 8.82], [-0.4, 1.72, 7.49], [-8.94, 0.2, 9.72], [-6.73, 5.03, 10.0], [-6.91, 3.26, 12.2], [0.0, 1.63, 12.2], [0.0, 0.0, 14.5], [-6.91, 4.88, 14.5], [-6.91, 3.26, 16.8], [0.0, 1.63, 16.8], [0.0, 0.0, 19.1], [-6.91, 4.88, 19.1], [-6.99, 3.09, 21.26], [-0.06, 1.49, 21.56], [-8.73, 0.2, 24.08], [-6.55, 5.01, 23.36], [-4.75, 5.58, 35.74], [-3.25, 1.19, 35.74], [-4.0, 3.38, 35.72], [-4.77, 2.3, 33.76], [-3.24, 4.46, 33.76], [-4.0, 0.13, 33.78], [-1.69, 3.39, 31.78], [-6.31, 3.37, 31.78], [-4.0, 3.38, 31.78], [-4.78, 2.32, 29.77], [-3.25, 4.47, 29.78], [-4.0, 0.13, 29.78], [-1.72, 3.4, 27.8], [-3.24, 1.21, 27.81], [-4.02, 3.38, 27.73], [-4.73, 2.29, 25.77], [-3.19, 4.45, 25.69], [-4.02, 0.14, 25.86], [-7.82, 1.24, 35.74], [-6.32, 3.36, 35.74], [-7.07, 5.55, 35.72], [-7.84, 4.47, 33.76], [-6.31, 0.12, 33.76], [-7.07, 2.3, 33.78], [-4.76, 5.56, 31.78], [-0.17, 5.54, 31.78], [-7.07, 5.55, 31.78], [-7.82, 4.47, 29.78], [-6.3, 0.11, 29.77], [-7.07, 2.3, 29.77], [-4.75, 5.55, 27.74], [-6.32, 3.39, 27.74], [-7.06, 5.56, 27.71], [-7.87, 4.52, 25.69], [-6.35, 0.14, 25.7], [-7.08, 2.3, 25.82], [-1.68, 3.41, 35.74], [-0.18, 5.53, 35.74], [-0.93, 1.21, 35.72], [-1.7, 0.13, 33.76], [-0.17, 2.29, 33.76], [-0.93, 4.47, 33.78], [-7.83, 1.22, 31.78], [-3.24, 1.2, 31.78], [-0.93, 1.21, 31.78], [-1.69, 0.13, 29.78], [-0.17, 2.29, 29.77], [-0.93, 4.47, 29.79], [-7.82, 1.21, 27.79], [-0.15, 5.54, 27.8], [-0.92, 1.22, 27.76], [-1.71, 0.16, 25.81], [-0.17, 2.3, 25.81], [-0.92, 4.47, 25.9]], "largest_force_eV_per_A": 0.015}, "notes_on_the_results": {"warnings": ["The joined cell has rearranged, moving an atom of Ag in AgI by 3.1 Å, and another search could end elsewhere.", "Alone, the slab of AgI has rearranged, moving an atom of Ag by 1.5 Å. Its bare levels are that slab's, and the work is measured against it."]}, "run_times": ["structure search with the learned potential PET-MAD and D3 (86 atoms): 193 s on 16 vCPUs (AMD EPYC).", "r²SCAN+rVV10 potentials and edges of a bulk crystal in our DFT code (2 atoms): 6 s on 16 vCPUs (AMD EPYC).", "HSE06 band edges of a bulk crystal in our DFT code (2 atoms): 8 s on 16 vCPUs (AMD EPYC).", "r²SCAN+rVV10 relaxation of a slab in our DFT code, 3 runs (32 to 86 atoms): 38 to 383 s each on 16 vCPUs (Intel Xeon).", "r²SCAN+rVV10 single point of a slab in our DFT code, 3 runs (32 to 86 atoms): 54 to 338 s each on 16 vCPUs (Intel Xeon)."]}